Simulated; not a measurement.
{"reaction": "IrCp(CO)2 + HCOOH → Ir(HCOO)(CO)2 + CpH", "what": "Protolysis in the gas: the HCOO of HCOOH takes the place of Cp on Ir, and that leaves with its H.", "abbreviations": {"CpH": "cyclopentadiene, C5H6", "Cp": "cyclopentadienyl, C5H5", "HCOO": "formate"}, "about": "One reaction of two uncharged molecules in the gas. The first is a precursor for atomic layer or chemical vapour deposition, a fragment of one or the product of its earlier exchanges, and the other a co-reactant, etchant, by-product or radical that it may meet. Such reactions run where doses overlap, and are only analogues of those on a surface. The reaction was listed by rule, so the same pair may react faster in another way, and its molecules may never have been made. Each is taken as a monomer, though some, such as BH3 and many of Al's, dimerise. Formulas show which atoms are joined, and no multiple bonds.", "method": {"program": "PySCF 2.15.1, in Gaussian basis sets with density fitting. Elements beyond Kr have scalar-relativistic core potentials, and lighter ones no relativity.", "search": "The learned potential OrbMol-v2 searched each molecule's shapes, conformers and spins. It sought the path from random guesses with the bonds half made, and by drawing the free molecules together, and followed each saddle down on both sides. Isomers of one complex are taken to interconvert freely.", "structures": "The lowest few forms of each molecule and the lowest path's saddles were relaxed in ωB97X-D3(BJ), in def2-TZVP with def2-SVP on C and H. So were that path's intermediates, and the reactants' complex and the deepest one where the potential binds them by over 34 kJ/mol, in one whole spin. That functional also gave the harmonic vibrations (by finite differences), the dipoles, the Mayer bond orders and the Hirshfeld charges, whose free atoms are spherical, spin-restricted Hartree–Fock ones.", "energies": "Single points on those structures in def2-TZVPD, with no counterpoise correction. ωB97M-V is the main method, and each molecule has the spin that is lowest in it. Open shells are unrestricted, and so is a singlet saddle, pair's complex or molecule with a partly filled d shell, where ωB97X-D3(BJ) finds that lower. Those states were tested for stability only in that functional, from which the others start. The d⁰ molecules of Cr, Ru and Os were tested too, unless a doubt says otherwise, but are taken as open shells only where all four functionals prefer that by 8 kJ/mol or more, since exact exchange favours it. Other singlet molecules are restricted and untested. r²SCAN has no exact exchange, and usually puts barriers too low. Spin–orbit coupling is left out, but for the levels of free O, OH and halogen atoms, which are from separate first-order PBE0 runs in our DFT code.", "CCSD(T)": "On restricted Hartree–Fock orbitals with a frozen core, in def2-TZVPP, plus MP2's change on going to def2-QZVPP. It isn't extrapolated to a complete basis. Transition metals' outer s and p shells, and the d shells of Ga to Br and In to I, are correlated in these valence bases with no counterpoise correction, which overbinds their saddles and complexes (by up to 26 kJ/mol, or 39%, in a few tests in MP2).", "thermal_terms": "Ideal gases at 1 bar, of rigid rotors with unscaled harmonic vibrations, each in one conformer. The entropy of modes under about 100 cm⁻¹ is damped by Grimme's formula. All the methods share these terms.", "rates": "Transition-state theory from the free reactants over each saddle, with Eckart's tunnelling. That is in series with their meeting, as hard spheres 5 Å across, and with the products' parting, by detailed balance with such a meeting (or for a single product, with its falling apart at kT/h). They're forward rates, in the limit of high pressure, with any complex in a steady state. An error of 10 kJ/mol changes one eightfold at 300 °C. The shared entropies' error can be tenfold too, and isn't in the spread."}, "known_errors": ["Against measurements on small molecules, ωB97M-V missed three of our five marks. Its reaction enthalpies are off by 7 kJ/mol on average (8%) in 27 cases with no transition metal, which passed, and by 20 (24%) in 14 with one, which missed. Its 16 rates of abstraction are off threefold on average, which passed. Its 12 other rates are off twentyfold, and their changes between like cases by 106%, which missed. The worst are its only two of transition metals: Ti(NMe2)4 with NH3 is ten million times too slow, for no known reason, and Fe(CO)4 with H2, which changes spin, 20,000 times too fast. Its 20 activation energies are off by 7 kJ/mol (42%), which missed. In that order CCSD(T), which lacks that Ti case, is off by 6%, 16%, elevenfold, eightfold and 21%. Four more cases have no calculated rate. Nearly all the rates are of silanes and germanes, and none is of Mo, W, Ru, Rh or Ir, nor of an exchange between centres, a silylation, an addition to an oxo or a transfer of O.", "In 47 random cases with a rate, most of them small, a separate search from other random starts gave one over ten times higher in 1 (2%), by 300,000 times, and over ten times lower in 2.", "DFT refines only the potential's lowest saddle for a stage, unless that fails. "], "molecules": {"IrCp(CO)2": {"spin": "singlet", "reacting_bonds": ["Ir–C 2.24 Å, order 0.39; summed over that group's 5 donor atoms, 1.81"], "charges_e": ["Ir +0.04"], "dipole_D": 3.57, "symmetry_number": 1}, "HCOOH": {"spin": "singlet", "reacting_bonds": ["H–O 0.97 Å, order 0.95"], "dipole_D": 1.52, "symmetry_number": 1}, "Ir(HCOO)(CO)2": {"spin": "singlet", "reacting_bonds": ["Ir–O 2.12 Å, order 0.44; summed over that group's 2 donor atoms, 0.88"], "charges_e": ["Ir +0.12"], "dipole_D": 1.14, "symmetry_number": 2}, "CpH": {"spin": "singlet", "reacting_bonds": ["H–C 1.11 Å, order 0.92"], "dipole_D": 0.49, "symmetry_number": 2}}, "reaction_enthalpy_at_298_K_kJ_mol": {"ωB97M-V": 66.6, "PW6B95-D3(BJ)": 68.1, "PBE0-D3(BJ)": 71.3, "r²SCAN-D4": 52.7, "CCSD(T)": 69.7, "range": "18.6 kJ/mol, 28% of their mean size", "signs": "agree"}, "of_which_zero_point_kJ_mol": -1.9, "reaction_entropy_at_298_K_J_mol_K": -4.4, "ωB97M-V_reaction_free_energy_at_1_bar_kJ_mol": {"100 °C": 68.0, "200 °C": 68.1, "300 °C": 68.2, "400 °C": 68.3}, "paths": [{"whole_spin": "singlet", "tries": 240, "path": "The lowest found. A lower one may exist.", "stages": [{"saddle_between": "the reactants' complex and the products' complex, by descents on the potential, whose saddle is like this one", "imaginary_mode_cm-1": "1532i", "enthalpy_over_the_free_reactants_at_298_K_kJ_mol": {"ωB97M-V": 98.2, "PW6B95-D3(BJ)": 97.6, "PBE0-D3(BJ)": 81.8, "r²SCAN-D4": 58.3, "range": "39.9 kJ/mol, 48% of their mean size", "signs": "agree"}, "of_which_zero_point_kJ_mol": -11.5, "entropy_at_298_K_J_mol_K": -173.7, "parting": ["Ir–C 2.37 Å, order 0.38; summed over that group's 5 donor atoms, 0.81", "H–O 1.23 Å, order 0.45"], "forming": ["Ir–O 2.11 Å, order 0.35; summed over that group's 2 donor atoms, 0.38", "H–C 1.43 Å, order 0.45"], "charge_on_the_first_reactants_atoms_e": 0.03, "structure_Å": "Ir 0.00 0.00 0.00; C 2.34 0.51 -2.13; H 2.43 1.47 -2.64; C 2.26 -0.74 -2.72; H 2.26 -0.93 -3.80; C 2.01 -1.74 -1.71; H 2.29 -2.80 -1.81; C 2.07 -1.05 -0.44; H 2.26 -1.55 0.51; C 2.24 0.33 -0.70; H 2.50 1.10 0.03; C 0.52 0.02 1.76; O 0.87 0.03 2.85; C -1.78 0.32 0.51; O -2.86 0.51 0.82; O -0.73 0.04 -1.98; C -0.98 -0.97 -2.69; H -1.74 -0.83 -3.49; O -0.44 -2.11 -2.60; H 0.64 -1.97 -2.05"}], "lowest_complexes_found": [{"what": "the reactants' complex", "enthalpy_over_the_free_reactants_at_298_K_kJ_mol": {"ωB97M-V": -32.9, "PW6B95-D3(BJ)": -30.3, "PBE0-D3(BJ)": -34.6, "r²SCAN-D4": -34.5, "range": "4.3 kJ/mol, 13% of their mean size", "signs": "agree"}, "entropy_at_298_K_J_mol_K": -155.4, "parting": ["Ir–C 2.24 Å, order 0.39; summed over that group's 5 donor atoms, 1.83", "H–O 0.99 Å, order 0.87"], "forming": ["Ir–O 3.46 Å, order 0.00", "H–C 3.07 Å, order 0.02"], "charge_on_the_first_reactants_atoms_e": 0.08}]}], "rates": {"°C": [100, 200, 300, 400], "log10_rate_constant_cm3_per_molecule_and_s": {"ωB97M-V": [-28.6, -25.8, -23.9, -22.6], "PW6B95-D3(BJ)": [-28.5, -25.8, -23.9, -22.5], "PBE0-D3(BJ)": [-26.5, -24.1, -22.5, -21.3], "r²SCAN-D4": [-23.4, -21.6, -20.4, -19.6], "range": [5.2, 4.2, 3.5, 3.0]}, "ωB97M-V_log10_chance_per_collision": [-19.1, -16.4, -14.6, -13.2], "ωB97M-V_limited_at_300_°C_by": "a saddle", "ωB97M-V_tunnelling_factor_at_the_highest_saddle": [4.9, 2.6, 1.9, 1.6]}, "doubts": ["Some of these results are doubtful; see the notes after them."], "notes_on_the_results": {"doubts": ["On the potential the singlet saddle's descent towards the reactants stops in a strained form, about 75 kJ/mol over them. The way between the two wasn't sought, so the barrier may be higher."]}, "run_times": ["search over shapes, conformers and spins, with the learned potential OrbMol-v2, 4 runs (5 to 15 atoms): 20 to 77 s each on 4 vCPUs (AMD EPYC, Intel Xeon).", "ωB97X-D3(BJ) relaxations and vibrations, and single points in four functionals, in PySCF, 2 runs (9 to 15 atoms): 448 to 1,219 s each on 8 vCPUs (AMD EPYC, Intel Xeon).", "ωB97X-D3(BJ) relaxations and vibrations, and single points in four functionals, in PySCF, 2 runs (5 to 11 atoms): 63 to 154 s each on 4 vCPUs (AMD EPYC).", "search for a reaction's path, with the learned potential OrbMol-v2, 3 runs (20 atoms): 600 to 1,095 s each on 16 vCPUs (AMD EPYC, Intel Xeon).", "ωB97X-D3(BJ) saddle search and vibrations, and single points in four functionals, in PySCF (20 atoms): 1,498 s on 16 vCPUs (AMD EPYC).", "ωB97X-D3(BJ) relaxation of a complex, its vibrations, and single points in four functionals, in PySCF (20 atoms): 1,684 s on 16 vCPUs (Intel Xeon).", "CCSD(T) in a triple-zeta basis, and MP2 in that and a quadruple-zeta one, in PySCF (15 atoms): 4,199 s on 32 vCPUs (AMD EPYC).", "CCSD(T) in a triple-zeta basis, and MP2 in that and a quadruple-zeta one, in PySCF (5 atoms): 26 s on 4 vCPUs (AMD EPYC).", "CCSD(T) in a triple-zeta basis, and MP2 in that and a quadruple-zeta one, in PySCF (9 atoms): 1,761 s on 16 vCPUs (AMD EPYC).", "CCSD(T) in a triple-zeta basis, and MP2 in that and a quadruple-zeta one, in PySCF (11 atoms): 295 s on 8 vCPUs (AMD EPYC)."]}